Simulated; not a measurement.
{"material": "Pnnm PtO₂(110) on Fm-3m BaTe(100)", "family": "junctions of semiconductors and insulators", "design": {"substrate": "BaTe", "film": "PtO2", "fit": 1}, "method": "One abrupt interface between two stoichiometric slabs in vacuum, at 0 K, with the film strained to the substrate. Indices are on the axes of each space group's standard setting. Each crystal was relaxed beforehand in r²SCAN+rVV10 in VASP. The learned potential PET-MAD ranked its faces and endings, and with D3 chose the arrangement, and but for magnetic metals and some other magnets set the film's thinning and inner displacements and each slab's far face, which DFT holds as they are. r²SCAN+rVV10 in our DFT code (PAW, 480 eV, dipole correction) relaxed up to 6 Å on each side of the interface, and the same atoms of each slab alone, for up to three pairs of endings. The values are those of the pair with the highest work of separation less the cost of its two cuts, which is the potential's less what the bare slabs gain in DFT. Band edges are those of the unstrained bulk crystals in HSE06, plus any spin–orbit shift from r²SCAN in VASP, lined up by the atoms' potentials in each slab's middle, and followed to the interface along any field there.", "check_against_measurements": {"summary": "The valence offsets were compared with published measurements on 103 pairs, whatever face was measured, and the conduction offsets on 40, many of them derived from measured gaps. They were 0.91 and 0.93 eV off (root mean square). Half of the valence offsets were within 0.38 eV, but 19 missed by over 1 eV, and the worst by 3.9 eV. Sorted afterwards, those with a face that is said to be made neutral by a partly filled plane, or with a warning of a field, did no better than predicting no change, and those with a gap of over 6 eV were about 1.2 eV off. The work and the dipole are unchecked. About a fifth of the library was added after this comparison: most of its magnets, ordered alloys and semimetals, every crystal of over 24 atoms, and those with Pr, Nd or a noble gas.", "properties": {"valence offset": {"bar": "missed, with a mean error in a change of 0.92 eV, against a bar of 0.35 and 1.76 for predicting no change", "least_change_taken_as_resolved": "0.95 eV"}, "conduction offset": {"bar": "missed, with a mean error in a change of 0.70 eV, against a bar of 0.35 and 1.42 for predicting no change", "least_change_taken_as_resolved": "0.95 eV"}}}, "known_limit": "Our DFT code often warns that a k-mesh, which is shifted off Γ, lacks the crystal's symmetry. For 107 bulk crystals with that warning, the HSE06 gaps were within 0.1 eV of VASP's. Its effect on the slabs is untested.", "warnings": ["Nothing tests how far the two crystals would react in time, or whether this interface could be grown. Other faces, endings or oxygen contents can give very different values."], "caution": "Some of these results are doubtful; see the notes after them.", "substrate": {"formula": "BaTe", "space_group": "Fm-3m", "lattice_lengths_A": [7.02, 7.02, 7.02], "face": "(100)", "cells_in_the_ending": 1, "outer_planes_before_relaxing": "BaTe, BaTe at 3.5 Å", "on_the_relaxed_bare_face": "each element's outermost atom lies at a depth of 0.0 Å for Te and 0.1 Å for Ba", "hse06_gap_eV": 2.04, "r2scan_rvv10_gap_without_spin_orbit_coupling_eV": 1.92, "spin_orbit_coupling_included": true, "bare_ionisation_energy_eV": 4.57, "bare_electron_affinity_eV": 2.53}, "film": {"formula": "PtO2", "space_group": "Pnnm", "lattice_lengths_A": [4.501, 4.525, 3.154], "face": "(110)", "cells_in_the_ending": 1, "outer_planes_before_relaxing": "O, O at 0.9 Å, Pt₂ at 1.2 Å, O at 1.5 Å", "on_the_relaxed_bare_face": "each element's outermost atom lies at a depth of 0.0 Å for O and 1.2 Å for Pt", "note": "The lattice lengths are the unstrained crystal's, and the bare levels the strained film's.", "hse06_gap_eV": 2.11, "r2scan_rvv10_gap_without_spin_orbit_coupling_eV": 0.87, "spin_orbit_coupling_included": true, "bare_ionisation_energy_eV": 8.21, "bare_electron_affinity_eV": 6.09}, "fit": "5 cells of PtO₂(110) on 4 of BaTe(100), with [1-11] along [001], in 98.6 Å² and 258 atoms; the film is strained by −0.5% and −1.6% in the plane and +0.8% along its normal", "values": {"valence_offset_eV": -0.08, "conduction_offset_eV": -0.01, "work_of_separation_J_per_m2": 1.64, "shortest_distance_across_A": 2.38, "interface_dipole_eV": 3.56, "alignment": "between types I and II, as the two conduction edges are nearly level"}, "standard_errors": {}, "definitions": {"valence_offset_eV": "The film's valence edge less the substrate's.", "conduction_offset_eV": "The film's conduction edge less the substrate's.", "work_of_separation_J_per_m2": "The energy to part the interface into two relaxed slabs, with the film still strained.", "shortest_distance_across_A": "The shortest distance between an atom of the substrate and one of the film.", "interface_dipole_eV": "How far joining raises the film's levels against the substrate's, from where a common vacuum level puts them."}, "search": ["the learned potential PET-MAD, with D3's dispersion, relaxed 32 placings, and has a work of separation of 1.49 J/m² for this one", "BaTe ends, before relaxing and in one cell of its face, in BaTe, BaTe at 3.5 Å", "PtO₂ ends, before relaxing and in one cell of its face, in O, O at 0.9 Å, Pt₂ at 1.2 Å, O at 1.5 Å"], "other_endings": [], "bonding": "shortest distance across 2.38 Å (O–Ba, the film's atom first); contacts within 1.17 times their covalent radii and 0.7 Å of both atoms' shortest: O–Ba 10.1 per nm² at 2.38–3.02 Å, Pt–Te 3.0 per nm² at 2.70–2.84 Å, Pt–Ba 1.0 per nm² at 3.11 Å", "structure": {"cell_A": [[4.964, 4.964, 0.0], [-9.928, 9.928, 0.0], [0.0, 0.0, 56.0]], "symbols": "Ba Te Ba Te Ba Te Ba Te Ba Te Ba Te Ba Te Ba Te Ba Te Ba Te Ba Te Ba Te Ba Te Ba Te Ba Te Ba Te Ba Te Ba Te Ba Te Ba Te Ba Te Ba Te Ba Te Ba Te O O Pt Pt O O O O Pt Pt O O O O Pt Pt O O O O Pt Pt O O O O Pt Pt O O O O Pt Pt O O O O Pt Pt O O O O Pt Pt O O O O Pt Pt O O O O Pt Pt O O O O Pt Pt O O O O Pt Pt O O O O Pt Pt O O O O Pt Pt O O O O Pt Pt O O O O Pt Pt O O O O Pt Pt O O O O Pt Pt O O O O Pt Pt O O O O Pt Pt O O O O Pt Pt O O O O Pt Pt O O O O Pt Pt O O O O Pt Pt O O O O Pt Pt O O O O Pt Pt O O O O Pt Pt O O O O Pt Pt O O O O Pt Pt O O O O Pt Pt O O O O Pt Pt O O O O Pt Pt O O O O Pt Pt O O O O Pt Pt O O O O Pt Pt O O", "substrate_atoms": 48, "positions_from_the_learned_potential_A": [[-2.48, 7.45, 7.52], [-4.96, 4.97, 7.44], [-4.96, 4.97, 10.92], [-2.48, 7.45, 10.94], [-2.48, 7.45, 14.44], [0.0, 9.93, 14.44], [-4.96, 4.96, 17.95], [-2.48, 7.45, 17.95], [-2.57, 7.39, 21.27], [-0.11, 9.81, 21.42], [-0.31, 9.33, 25.15], [-3.36, 7.29, 24.44], [-7.44, 7.45, 7.52], [-4.96, 9.93, 7.44], [-4.96, 9.93, 10.92], [-7.44, 7.45, 10.94], [-7.45, 7.45, 14.44], [-4.96, 9.93, 14.44], [-4.96, 9.93, 17.95], [-2.48, 12.41, 17.95], [-7.26, 7.56, 21.37], [-4.83, 10.1, 21.43], [-3.99, 10.63, 25.13], [-5.93, 7.83, 25.47], [-7.44, 12.41, 7.52], [0.0, 0.0, 7.44], [-9.92, 9.93, 10.92], [2.49, 2.49, 10.94], [2.48, 2.48, 14.44], [0.0, 0.0, 14.44], [0.0, 0.0, 17.95], [2.48, 2.48, 17.95], [-7.41, 12.36, 21.64], [-9.91, 9.91, 21.51], [4.63, 4.95, 25.1], [-7.07, 11.95, 25.24], [-2.48, 2.49, 7.52], [0.0, 4.97, 7.44], [0.01, 4.97, 10.92], [-2.48, 2.49, 10.94], [2.48, 7.45, 14.44], [-0.0, 4.96, 14.44], [0.0, 4.96, 17.95], [2.48, 7.45, 17.95], [2.36, 7.35, 21.46], [-0.09, 4.85, 21.48], [-0.84, 4.86, 24.99], [1.94, 6.99, 25.14], [-3.38, 12.45, 48.56], [-6.77, 9.67, 47.77], [-5.15, 8.56, 47.38], [-8.62, 9.05, 47.37], [-5.5, 13.4, 47.12], [-2.9, 12.61, 46.12], [-5.46, 8.44, 45.36], [-4.82, 13.62, 44.48], [-3.19, 12.51, 44.15], [-5.67, 10.03, 44.15], [-7.52, 9.41, 43.82], [-5.88, 11.61, 42.93], [-3.48, 12.41, 42.16], [-6.8, 9.65, 41.28], [-5.17, 8.54, 40.93], [-8.64, 9.03, 40.93], [-5.52, 13.38, 40.6], [-2.88, 12.61, 39.71], [-5.45, 8.44, 38.94], [-4.79, 13.63, 38.06], [-3.16, 12.51, 37.72], [-5.65, 10.03, 37.72], [-7.49, 9.41, 37.38], [-5.85, 11.62, 36.5], [-3.45, 12.42, 35.73], [-6.76, 9.66, 34.85], [-5.14, 8.55, 34.5], [-8.61, 9.04, 34.5], [-5.49, 13.39, 34.17], [-2.85, 12.62, 33.28], [-5.42, 8.45, 32.51], [-4.78, 13.62, 31.63], [-3.15, 12.51, 31.31], [-5.64, 10.03, 31.28], [-7.48, 9.41, 30.98], [-5.87, 11.6, 30.03], [-3.48, 12.38, 29.34], [-6.84, 9.64, 28.4], [-6.25, 11.51, 27.95], [-8.67, 9.01, 28.13], [-5.55, 13.39, 27.6], [-3.08, 12.56, 26.8], [-9.33, 10.47, 48.56], [2.17, 2.72, 47.77], [-6.14, 11.53, 47.38], [0.31, 2.1, 47.37], [3.43, 6.45, 47.12], [-8.85, 10.63, 46.12], [-6.45, 11.42, 45.36], [-0.85, 1.71, 44.48], [-9.14, 10.52, 44.15], [-6.66, 13.01, 44.15], [1.42, 2.46, 43.82], [3.06, 4.66, 42.93], [-9.43, 10.42, 42.16], [2.14, 2.7, 41.28], [-6.16, 11.52, 40.93], [0.3, 2.08, 40.93], [3.42, 6.43, 40.6], [-8.84, 10.63, 39.71], [-6.44, 11.42, 38.94], [-0.82, 1.72, 38.06], [-9.12, 10.53, 37.72], [-6.64, 13.01, 37.72], [1.44, 2.46, 37.38], [3.09, 4.67, 36.5], [-9.4, 10.43, 35.73], [2.17, 2.71, 34.85], [-6.13, 11.53, 34.5], [0.33, 2.09, 34.5], [3.45, 6.44, 34.17], [-8.81, 10.64, 33.28], [-6.41, 11.43, 32.51], [-0.82, 1.72, 31.62], [-9.11, 10.53, 31.31], [-6.63, 13.01, 31.29], [1.45, 2.46, 30.98], [3.08, 4.67, 30.11], [-9.44, 10.4, 29.36], [2.12, 2.7, 28.46], [2.74, 4.54, 28.04], [0.29, 2.07, 28.15], [3.46, 6.37, 27.65], [-8.9, 10.58, 26.95], [-0.4, 3.52, 48.56], [1.17, 5.7, 47.77], [2.79, 4.58, 47.38], [-0.68, 5.08, 47.37], [-2.52, 4.46, 47.12], [0.08, 3.68, 46.12], [2.48, 4.47, 45.36], [-1.84, 4.69, 44.48], [-0.21, 3.57, 44.15], [2.27, 6.06, 44.15], [0.43, 5.44, 43.82], [2.07, 7.64, 42.93], [-0.5, 3.47, 42.16], [1.15, 5.68, 41.28], [2.78, 4.57, 40.93], [-0.7, 5.06, 40.93], [-2.54, 4.44, 40.6], [0.1, 3.68, 39.71], [2.5, 4.47, 38.94], [-1.82, 4.69, 38.06], [-0.19, 3.58, 37.72], [2.3, 6.06, 37.72], [0.45, 5.44, 37.38], [2.1, 7.65, 36.5], [-0.47, 3.48, 35.73], [1.18, 5.69, 34.85], [2.81, 4.58, 34.5], [-0.67, 5.07, 34.5], [-2.51, 4.45, 34.17], [0.13, 3.69, 33.28], [2.53, 4.48, 32.51], [-1.8, 4.7, 31.62], [-0.18, 3.59, 31.3], [2.3, 6.07, 31.28], [0.46, 5.45, 30.95], [2.0, 7.64, 30.0], [-0.52, 3.48, 29.34], [1.14, 5.68, 28.37], [1.8, 7.5, 27.87], [-0.7, 5.06, 28.1], [-2.53, 4.44, 27.49], [0.03, 3.61, 26.89], [-1.39, 6.49, 48.56], [0.18, 8.68, 47.77], [1.8, 7.56, 47.38], [-1.67, 8.06, 47.37], [-3.52, 7.44, 47.12], [-0.91, 6.66, 46.12], [1.49, 7.45, 45.36], [-2.83, 7.66, 44.48], [-1.2, 6.55, 44.15], [-3.68, 4.07, 44.15], [-0.57, 8.42, 43.82], [-3.89, 5.66, 42.93], [-1.49, 6.45, 42.16], [0.15, 8.66, 41.28], [1.78, 7.54, 40.93], [-1.69, 8.04, 40.93], [-3.53, 7.42, 40.6], [-0.9, 6.65, 39.71], [1.5, 7.45, 38.94], [-2.81, 7.67, 38.06], [-1.18, 6.56, 37.72], [-3.66, 4.07, 37.72], [-0.54, 8.42, 37.38], [-3.86, 5.67, 36.5], [-1.46, 6.46, 35.73], [0.18, 8.67, 34.85], [1.81, 7.55, 34.5], [-1.66, 8.05, 34.5], [-3.5, 7.43, 34.17], [-0.87, 6.66, 33.28], [1.53, 7.46, 32.51], [-2.79, 7.68, 31.62], [-1.16, 6.57, 31.28], [-3.65, 4.08, 31.29], [-0.52, 8.43, 30.9], [-3.89, 5.64, 30.11], [-1.49, 6.47, 29.3], [0.14, 8.62, 27.87], [-4.18, 5.53, 27.96], [-1.74, 8.02, 28.04], [-3.59, 7.41, 27.7], [-1.07, 6.58, 26.8], [-2.38, 9.47, 48.56], [-5.78, 6.69, 47.77], [-4.16, 5.58, 47.38], [-2.66, 11.04, 47.37], [-4.51, 10.42, 47.12], [-1.9, 9.63, 46.12], [-4.47, 5.46, 45.36], [-3.82, 10.64, 44.48], [-2.19, 9.53, 44.15], [-4.68, 7.05, 44.15], [-1.56, 11.4, 43.82], [-4.88, 8.63, 42.93], [-2.48, 9.43, 42.16], [-5.8, 6.68, 41.28], [-4.17, 5.56, 40.93], [-2.68, 11.02, 40.93], [-4.53, 10.4, 40.6], [-1.89, 9.63, 39.71], [-4.45, 5.46, 38.94], [-3.8, 10.65, 38.06], [-2.17, 9.54, 37.72], [-4.65, 7.05, 37.72], [-1.53, 11.4, 37.38], [-4.85, 8.65, 36.5], [-2.45, 9.44, 35.73], [-5.77, 6.69, 34.85], [-4.14, 5.57, 34.5], [-2.65, 11.03, 34.5], [-4.5, 10.41, 34.17], [-1.86, 9.64, 33.28], [-4.42, 5.47, 32.51], [-3.79, 10.64, 31.62], [-2.15, 9.54, 31.29], [-4.63, 7.05, 31.29], [-1.52, 11.4, 30.98], [-4.85, 8.64, 30.05], [-2.47, 9.43, 29.3], [-5.84, 6.61, 28.44], [-5.25, 8.47, 28.03], [-2.73, 11.0, 28.1], [-4.6, 10.37, 27.61], [-2.16, 9.59, 26.79]], "relaxed_positions_A": [[-2.48, 7.45, 7.52], [-4.96, 4.97, 7.44], [-4.96, 4.97, 10.92], [-2.48, 7.45, 10.94], [-2.48, 7.45, 14.44], [0.0, 9.93, 14.44], [-4.96, 4.96, 17.95], [-2.48, 7.45, 17.95], [-2.55, 7.37, 21.28], [-0.1, 9.79, 21.44], [-0.28, 9.3, 25.21], [-3.39, 7.29, 24.44], [-7.44, 7.45, 7.52], [-4.96, 9.93, 7.44], [-4.96, 9.93, 10.92], [-7.44, 7.45, 10.94], [-7.45, 7.45, 14.44], [-4.96, 9.93, 14.44], [-4.96, 9.93, 17.95], [-2.48, 12.41, 17.95], [-7.25, 7.55, 21.39], [-4.81, 10.09, 21.42], [-3.97, 10.6, 25.1], [-5.97, 7.84, 25.51], [-7.44, 12.41, 7.52], [0.0, 0.0, 7.44], [-9.92, 9.93, 10.92], [2.49, 2.49, 10.94], [2.48, 2.48, 14.44], [0.0, 0.0, 14.44], [0.0, 0.0, 17.95], [2.48, 2.48, 17.95], [-7.4, 12.36, 21.62], [-9.9, 9.89, 21.54], [4.7, 4.93, 25.11], [-7.01, 11.93, 25.24], [-2.48, 2.49, 7.52], [0.0, 4.97, 7.44], [0.01, 4.97, 10.92], [-2.48, 2.49, 10.94], [2.48, 7.45, 14.44], [0.0, 4.96, 14.44], [0.0, 4.96, 17.95], [2.48, 7.45, 17.95], [2.37, 7.33, 21.48], [-0.08, 4.83, 21.48], [-0.83, 4.86, 25.0], [1.98, 6.96, 25.13], [-3.43, 12.45, 48.54], [-6.82, 9.66, 47.76], [-5.2, 8.55, 47.37], [-8.67, 9.05, 47.35], [-5.55, 13.4, 47.1], [-2.95, 12.61, 46.1], [-5.51, 8.44, 45.35], [-4.87, 13.62, 44.47], [-3.24, 12.51, 44.14], [-5.72, 10.02, 44.13], [-7.57, 9.41, 43.8], [-5.93, 11.61, 42.91], [-3.53, 12.4, 42.14], [-6.85, 9.65, 41.26], [-5.22, 8.53, 40.92], [-8.69, 9.03, 40.92], [-5.57, 13.37, 40.58], [-2.93, 12.61, 39.7], [-5.5, 8.44, 38.93], [-4.85, 13.63, 38.05], [-3.22, 12.51, 37.7], [-5.7, 10.03, 37.7], [-7.54, 9.41, 37.36], [-5.9, 11.62, 36.48], [-3.5, 12.41, 35.71], [-6.82, 9.66, 34.83], [-5.19, 8.54, 34.49], [-8.66, 9.04, 34.49], [-5.54, 13.38, 34.15], [-2.9, 12.62, 33.26], [-5.47, 8.45, 32.5], [-4.81, 13.62, 31.63], [-3.19, 12.51, 31.29], [-5.67, 10.03, 31.28], [-7.52, 9.41, 30.95], [-5.88, 11.61, 30.05], [-3.48, 12.39, 29.32], [-6.81, 9.66, 28.42], [-6.23, 11.54, 27.94], [-8.64, 9.04, 28.13], [-5.53, 13.42, 27.6], [-3.04, 12.59, 26.79], [-9.39, 10.46, 48.54], [2.12, 2.71, 47.76], [-6.19, 11.53, 47.37], [0.26, 2.1, 47.35], [3.38, 6.45, 47.1], [-8.9, 10.62, 46.1], [-6.5, 11.42, 45.35], [-0.9, 1.7, 44.47], [-9.19, 10.52, 44.14], [-6.71, 13.0, 44.13], [1.37, 2.46, 43.8], [3.01, 4.66, 42.91], [-9.48, 10.42, 42.14], [2.09, 2.7, 41.26], [-6.21, 11.51, 40.92], [0.25, 2.08, 40.92], [3.36, 6.42, 40.58], [-8.89, 10.62, 39.7], [-6.49, 11.41, 38.93], [-0.87, 1.71, 38.05], [-9.17, 10.52, 37.7], [-6.69, 13.01, 37.7], [1.39, 2.46, 37.36], [3.04, 4.67, 36.48], [-9.45, 10.43, 35.71], [2.12, 2.71, 34.83], [-6.18, 11.52, 34.49], [0.28, 2.09, 34.49], [3.4, 6.43, 34.15], [-8.86, 10.63, 33.26], [-6.46, 11.42, 32.5], [-0.85, 1.72, 31.62], [-9.15, 10.52, 31.3], [-6.66, 13.01, 31.28], [1.41, 2.47, 30.96], [3.08, 4.68, 30.11], [-9.44, 10.41, 29.34], [2.15, 2.72, 28.47], [2.77, 4.56, 28.06], [0.32, 2.1, 28.15], [3.48, 6.39, 27.66], [-8.86, 10.62, 26.95], [-0.45, 3.51, 48.54], [1.12, 5.69, 47.76], [2.74, 4.58, 47.37], [-0.73, 5.08, 47.35], [-2.57, 4.46, 47.1], [0.03, 3.67, 46.1], [2.43, 4.47, 45.35], [-1.89, 4.68, 44.47], [-0.26, 3.57, 44.14], [2.22, 6.05, 44.13], [0.38, 5.44, 43.8], [2.02, 7.64, 42.91], [-0.55, 3.47, 42.14], [1.1, 5.68, 41.26], [2.73, 4.56, 40.92], [-0.75, 5.06, 40.92], [-2.59, 4.44, 40.58], [0.05, 3.67, 39.7], [2.45, 4.46, 38.93], [-1.87, 4.69, 38.05], [-0.24, 3.57, 37.7], [2.25, 6.06, 37.7], [0.4, 5.44, 37.36], [2.05, 7.65, 36.48], [-0.52, 3.48, 35.71], [1.13, 5.69, 34.83], [2.76, 4.57, 34.49], [-0.72, 5.07, 34.49], [-2.56, 4.45, 34.15], [0.08, 3.68, 33.26], [2.48, 4.47, 32.5], [-1.84, 4.7, 31.63], [-0.22, 3.59, 31.29], [2.26, 6.07, 31.28], [0.42, 5.45, 30.93], [2.01, 7.66, 30.02], [-0.52, 3.49, 29.32], [1.17, 5.7, 28.43], [1.82, 7.52, 27.89], [-0.67, 5.08, 28.09], [-2.51, 4.46, 27.48], [0.07, 3.63, 26.89], [-1.44, 6.49, 48.54], [0.13, 8.67, 47.76], [1.75, 7.56, 47.37], [-1.72, 8.05, 47.35], [-3.57, 7.44, 47.1], [-0.96, 6.65, 46.1], [1.44, 7.45, 45.35], [-2.88, 7.66, 44.47], [-1.25, 6.55, 44.14], [-3.73, 4.07, 44.13], [-0.62, 8.41, 43.8], [-3.94, 5.65, 42.91], [-1.54, 6.44, 42.14], [0.1, 8.66, 41.26], [1.73, 7.54, 40.92], [-1.74, 8.04, 40.92], [-3.59, 7.42, 40.58], [-0.95, 6.65, 39.7], [1.45, 7.44, 38.93], [-2.86, 7.67, 38.05], [-1.23, 6.55, 37.7], [-3.71, 4.07, 37.7], [-0.59, 8.41, 37.36], [-3.91, 5.66, 36.48], [-1.51, 6.45, 35.71], [0.13, 8.67, 34.83], [1.76, 7.55, 34.49], [-1.71, 8.05, 34.49], [-3.55, 7.43, 34.15], [-0.92, 6.66, 33.26], [1.48, 7.45, 32.5], [-2.82, 7.67, 31.62], [-1.2, 6.57, 31.27], [-3.68, 4.08, 31.28], [-0.56, 8.43, 30.88], [-3.92, 5.65, 30.12], [-1.52, 6.46, 29.29], [0.16, 8.63, 27.95], [-4.16, 5.55, 27.93], [-1.74, 8.02, 28.05], [-3.57, 7.42, 27.65], [-1.04, 6.61, 26.8], [-2.44, 9.47, 48.54], [-5.83, 6.69, 47.76], [-4.21, 5.57, 47.37], [-2.71, 11.03, 47.35], [-4.56, 10.42, 47.1], [-1.95, 9.63, 46.1], [-4.52, 5.46, 45.35], [-3.87, 10.64, 44.47], [-2.24, 9.53, 44.14], [-4.73, 7.05, 44.13], [-1.61, 11.39, 43.8], [-4.93, 8.63, 42.91], [-2.53, 9.42, 42.14], [-5.85, 6.67, 41.26], [-4.22, 5.56, 40.92], [-2.73, 11.02, 40.92], [-4.58, 10.4, 40.58], [-1.94, 9.63, 39.7], [-4.5, 5.46, 38.93], [-3.85, 10.65, 38.05], [-2.22, 9.53, 37.7], [-4.7, 7.05, 37.7], [-1.58, 11.39, 37.36], [-4.9, 8.64, 36.48], [-2.5, 9.43, 35.71], [-5.82, 6.68, 34.83], [-4.19, 5.57, 34.49], [-2.7, 11.03, 34.49], [-4.55, 10.41, 34.15], [-1.91, 9.64, 33.26], [-4.47, 5.47, 32.5], [-3.82, 10.64, 31.63], [-2.19, 9.54, 31.27], [-4.67, 7.05, 31.29], [-1.56, 11.4, 30.95], [-4.88, 8.64, 30.07], [-2.5, 9.43, 29.29], [-5.8, 6.62, 28.45], [-5.23, 8.48, 28.02], [-2.7, 11.02, 28.1], [-4.57, 10.39, 27.59], [-2.14, 9.59, 26.79]], "largest_force_eV_per_A": 0.045}, "notes_on_the_results": {"warnings": ["Alone, the slab of PtO₂ has states deep in its gap, as a face that isn't fully reconstructed does. Its bare levels, the dipole and the work may therefore be far from a real surface's, and so may the line-up where the crystals hardly bond.", "The joined cell has next to no gap in r²SCAN, so the offsets depend on how the states there are filled.", "The joined cell has rearranged, moving an atom of Te in BaTe by 1.6 Å, and another search could end elsewhere."]}, "run_times": ["structure search with the learned potential PET-MAD and D3 (258 atoms): 837 s on 16 vCPUs (AMD EPYC).", "r²SCAN+rVV10 potentials and edges of a bulk crystal in our DFT code, 2 runs (2 to 6 atoms): 5 to 9 s each on 16 vCPUs (AMD EPYC).", "HSE06 band edges of a bulk crystal in our DFT code, 2 runs (2 to 6 atoms): 6 to 9 s each on 16 vCPUs (AMD EPYC).", "r²SCAN+rVV10 relaxation of a slab in our DFT code, 3 runs (48 to 258 atoms): 20 to 1,180 s each on 16 vCPUs (AMD EPYC).", "r²SCAN+rVV10 single point of a slab in our DFT code, 3 runs (48 to 258 atoms): 31 to 849 s each on 16 vCPUs (AMD EPYC)."]}